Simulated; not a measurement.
{"subject": "Diffusion of the Ta vacancy along the (10-12) twin boundary of TaN (WC type)", "series": ["Vacancies, alone or with a guest, diffusing along the (10-12) twin boundary of TaN (WC type), in which the moving element changes", "Diffusion of the Ta vacancy along grain boundaries of TaN (WC type), in which the boundary changes"], "method": "Plane-wave PAW r²SCAN, at a cutoff of 510 eV, with no spin–orbit coupling, zero-point energy, tunnelling or entropy. The periodic cell has 176 sites and one defect, 8.3 Å from its images. Its size is fixed, as are the atoms at its second boundary, 14.3 Å away. The perfect crystal's cell has 128 sites, and meshes that are about as dense. A learned potential proposed the defect's forms and the hops between them, some of several atoms at once, within about 4.5 Å of the boundary. An optimiser of ours then relaxed on r²SCAN's forces the forms that might be lowest, and the forms and saddles of the lowest routes, aiming at 0.03 eV/Å, on 5 k-points and with a Gaussian smearing of 0.25 eV. Those runs had no spin. Hops in which atoms pass from site to site in a ring round the cell were left out. Each relaxed hop was traced from end to end, in steps that move no atom by more than about 1 Å, so a short one may have no points but its ends and its top. No frequencies were calculated. Each energy is a single point on 29 k-points, with a search for lower electronic states, extrapolated from a smearing of 0.15 eV. There the program solves a few k-points and interpolates to the rest, and the search's trials take a coarser mesh. The other methods are such single points on r²SCAN's deciding structures, on 29 k-points, scaled to their own volume of TaN: PBEsol (480 eV, lengths × 0.9954) and RPBE (480 eV, lengths × 1.0098). Lengths, charges and moments are r²SCAN's. A route is a chain of hops that carries the defect on without end, at least partly along the named direction, and its migration barrier is its highest point over that defect's lowest form. Of the host's atoms only Ta was sent from site to site, so forms and routes with antisites weren't sought, though any that turned up count. They could raise or lower the barrier. The clean boundary has the crystal's composition, and a strongly bound defect may mean that a real one doesn't. Each migration barrier counts from the lowest state in its own cell, so where the boundary binds the mover it can have a higher one than the crystal and still carry more.", "known_errors": "In random cases without a gap, a second search, twice as hard and on another potential, changed the easiest direction's value by 0.03 eV on average (2% of the mean value), and by over 0.1 eV in 4 of 32, and the other direction's by 0.02 eV on average (1% of the mean value), and by over 0.1 eV in 3 of 32. In tests, mostly of metals' grain boundaries, a new search in a cell of about twice the area changed the easiest direction's value by 0.15 eV on average (8% of the mean value), and by over 0.1 eV in 7 of 12, and the other direction's by 0.13 eV on average (6% of the mean value), and by over 0.1 eV in 3 of 11. One ordered boundary or interface at 0 K isn't a real one, which is more disordered and has many routes.", "lab_check": "Too few measurements could be compared to pass or fail our migration barriers in conducting compounds. The mean error of r²SCAN was 1.56 eV for 3 loosely measured activation energies of guests in films of TiN (205% of their size, with all of ours too high). Such measurements disagree widely, and a film may have open gaps between its grains.", "clean_boundary": {"method": "r²SCAN", "crystal": "WC type", "disorientation_deg": 82.25, "energy_J_m2": 1.331, "excess_volume_A": 0.49, "work_of_separation_J_m2": 5.27, "roomiest_hole_radius_A": 2.19, "roomiest_hole_radius_in_the_bulk_A": 1.84, "repeat_in_coincidence_cells": 1, "found_by": "A search of 13,492 trials on interatomic potentials, ranked by the learned PET-MAD, varied the grains' slide, the boundary's number of atoms and its repeat, at the crystal's composition. r²SCAN relaxed the lowest candidates, and this is the lowest of those that ended soundly, or the simplest that ties with it."}, "doubts": ["Some of these results are doubtful; see the notes after them."], "in_the_perfect_crystal": [{"defect": "the Ta vacancy", "searched": {"PET-MAD": {"starts": 5, "forms": 2, "paths": 8}, "r²SCAN": {"forms": 2, "paths": 1}}, "forms": [{"form": "A", "emptiest_Ta_site_before_it_was_emptied": {"neighbours_A": {"N": [2.23, 2.23, 2.23, 2.23, 2.23, 2.23]}, "next_atom_beyond_those_A": 2.88, "Voronoi_volume_A3": 10.8}, "nearest_atom_to_that_site_now_A": 2.33, "over_the_lowest_form_eV": {"r²SCAN": 0.0}}, {"form": "B", "emptiest_Ta_site_before_it_was_emptied": {"neighbours_A": {"N": [2.23, 2.23, 2.23, 2.23, 2.23, 2.23]}, "next_atom_beyond_those_A": 2.88, "Voronoi_volume_A3": 10.8}, "nearest_atom_to_that_site_now_A": 1.45, "host_atoms_well_off_their_sites": 1, "over_the_lowest_form_eV": {"r²SCAN": 2.03}}], "main_hops": [{"hop": 1, "between_forms": ["A", "B"], "atoms_that_move_A": [["Ta", 1.32]], "Ta_at_the_top": {"neighbours_A": {"N": [1.99, 1.99, 1.99]}, "next_atom_beyond_those_A": 3.11, "Voronoi_volume_A3": 14.5, "Bader_charge_e": 1.78}, "top_over_its_two_ends_eV": {"r²SCAN": [2.05, 0.03]}, "top_over_the_lowest_form_eV": {"r²SCAN": 2.05}}], "lowest_route_in_any_direction": {"hops_in_a_repeat": 2, "repeat_A": 2.88, "highest_hop": 1, "migration_barrier_eV": {"r²SCAN": 2.05, "PBEsol": 1.88, "RPBE": 1.71}}}], "at_the_boundary": [{"defect": "the Ta vacancy", "searched": {"PET-MAD": {"starts": 35, "forms": 14, "paths": 171}, "r²SCAN": {"forms": 10, "paths": 7, "further_tops_looked_at": 7}}, "forms": [{"form": "A", "emptiest_Ta_site_before_it_was_emptied": {"height_A": 1.01, "neighbours_A": {"N": [2.14, 2.14, 2.26, 2.27, 2.27]}, "next_atom_beyond_those_A": 2.94, "Voronoi_volume_A3": 13.3}, "nearest_atom_to_that_site_now_A": 2.21, "over_the_lowest_form_eV": {"r²SCAN": 0.0}}, {"form": "B", "emptiest_Ta_site_before_it_was_emptied": {"height_A": 4.86, "neighbours_A": {"N": [2.22, 2.22, 2.23, 2.23, 2.23, 2.26]}, "next_atom_beyond_those_A": 2.89, "Voronoi_volume_A3": 10.8}, "nearest_atom_to_that_site_now_A": 2.3, "over_the_lowest_form_eV": {"r²SCAN": 0.46}}, {"form": "C", "emptiest_Ta_site_before_it_was_emptied": {"height_A": 3.63, "neighbours_A": {"N": [2.04, 2.22, 2.22, 2.23, 2.24, 2.24]}, "next_atom_beyond_those_A": 2.88, "Voronoi_volume_A3": 10.5}, "nearest_atom_to_that_site_now_A": 1.99, "over_the_lowest_form_eV": {"r²SCAN": 0.69}}, {"form": "D", "emptiest_Ta_site_before_it_was_emptied": {"height_A": 3.15, "neighbours_A": {"N": [2.13, 2.13, 2.22, 2.23, 2.23, 2.24]}, "next_atom_beyond_those_A": 2.87, "Voronoi_volume_A3": 10.6}, "nearest_atom_to_that_site_now_A": 2.22, "over_the_lowest_form_eV": {"r²SCAN": 0.7}}, {"form": "E", "emptiest_Ta_site_before_it_was_emptied": {"height_A": 0.21, "neighbours_A": {"N": [2.04, 2.12, 2.12, 2.29, 2.29]}, "next_atom_beyond_those_A": 2.94, "Voronoi_volume_A3": 12.5}, "nearest_atom_to_that_site_now_A": 1.97, "over_the_lowest_form_eV": {"r²SCAN": 0.88}}, {"form": "F", "emptiest_Ta_site_before_it_was_emptied": {"height_A": 4.38, "neighbours_A": {"N": [2.14, 2.14, 2.2, 2.24, 2.24, 2.25]}, "next_atom_beyond_those_A": 2.9, "Voronoi_volume_A3": 10.5}, "nearest_atom_to_that_site_now_A": 2.24, "over_the_lowest_form_eV": {"r²SCAN": 1.25}}, {"form": "G", "emptiest_Ta_site_before_it_was_emptied": {"height_A": 2.33, "neighbours_A": {"N": [2.14, 2.14, 2.21, 2.25, 2.25]}, "next_atom_beyond_those_A": 2.89, "Voronoi_volume_A3": 12.2}, "nearest_atom_to_that_site_now_A": 2.16, "over_the_lowest_form_eV": {"r²SCAN": 1.49}}, {"form": "H", "emptiest_Ta_site_before_it_was_emptied": {"height_A": 1.79, "neighbours_A": {"N": [2.11, 2.12, 2.25, 2.25, 2.37]}, "next_atom_beyond_those_A": 2.91, "Voronoi_volume_A3": 12.7}, "nearest_atom_to_that_site_now_A": 2.12, "over_the_lowest_form_eV": {"r²SCAN": 1.85}}, {"form": "I", "emptiest_Ta_site_before_it_was_emptied": {"height_A": 1.01, "neighbours_A": {"N": [2.14, 2.14, 2.26, 2.27, 2.27]}, "next_atom_beyond_those_A": 2.94, "Voronoi_volume_A3": 13.3}, "nearest_atom_to_that_site_now_A": 1.65, "host_atoms_well_off_their_sites": 1, "over_the_lowest_form_eV": {"r²SCAN": 2.13}}, {"form": "J", "emptiest_Ta_site_before_it_was_emptied": {"height_A": 1.01, "neighbours_A": {"N": [2.14, 2.14, 2.26, 2.27, 2.27]}, "next_atom_beyond_those_A": 2.94, "Voronoi_volume_A3": 13.3}, "nearest_atom_to_that_site_now_A": 1.78, "host_atoms_well_off_their_sites": 1, "over_the_lowest_form_eV": {"r²SCAN": 2.44}}], "main_hops": [{"hop": 1, "between_forms": ["J", "A"], "atoms_that_move_A": [["Ta", 1.77]], "Ta_at_the_top": {"height_A": 0.03, "neighbours_A": {"N": [2.27, 2.31, 2.35, 2.54, 2.54], "Ta": [2.76, 2.77, 2.86]}, "next_atom_beyond_those_A": 2.88, "Voronoi_volume_A3": 14.3, "Bader_charge_e": 1.16}, "top_over_its_two_ends_eV": {"r²SCAN": [0.0, 2.44]}, "top_over_the_lowest_form_eV": {"r²SCAN": 2.44}}, {"hop": 2, "between_forms": ["A", "I"], "atoms_that_move_A": [["Ta", 1.49]], "Ta_at_the_top": {"height_A": 1.18, "neighbours_A": {"N": [1.93, 1.99, 2.04, 2.37]}, "next_atom_beyond_those_A": 2.87, "Voronoi_volume_A3": 15.7, "Bader_charge_e": 2.01}, "top_over_its_two_ends_eV": {"r²SCAN": [2.5, 0.37]}, "top_over_the_lowest_form_eV": {"r²SCAN": 2.5}}, {"hop": 3, "between_forms": ["A", "E"], "atoms_that_move_A": [["Ta", 2.53]], "Ta_at_the_top": {"height_A": 0.22, "neighbours_A": {"N": [1.87, 1.91, 1.91]}, "next_atom_beyond_those_A": 3.05, "Voronoi_volume_A3": 14.6, "Bader_charge_e": 2.15}, "top_over_its_two_ends_eV": {"r²SCAN": [3.27, 2.4]}, "top_over_the_lowest_form_eV": {"r²SCAN": 3.27}}, {"hop": 4, "between_forms": ["E", "J"], "atoms_that_move_A": [["Ta", 1.92]], "Ta_at_the_top": {"height_A": 0.45, "neighbours_A": {"N": [2.11, 2.11]}, "next_atom_beyond_those_A": 2.81, "Voronoi_volume_A3": 15.3, "Bader_charge_e": 1.12}, "top_over_its_two_ends_eV": {"r²SCAN": [2.57, 1.0]}, "top_over_the_lowest_form_eV": {"r²SCAN": 3.44}}], "lowest_route_along_[1-210]": {"hops_in_a_repeat": 2, "repeat_A": {"[1-210]": 2.94, "[10-1-1]": 0.0}, "highest_hop": 2, "migration_barrier_eV": {"r²SCAN": 2.5, "PBEsol": 2.42, "RPBE": 2.33}}, "lowest_route_along_[10-1-1]": {"hops_in_a_repeat": 3, "repeat_A": {"[1-210]": 0.0, "[10-1-1]": 5.85}, "highest_hop": 4, "migration_barrier_eV": {"r²SCAN": 3.44, "PBEsol": 3.56, "RPBE": 2.99}}}], "result": {"in the perfect crystal": {"migration_barrier_eV": {"r²SCAN": 2.05, "PBEsol": 1.88, "RPBE": 1.71}}, "along [1-210]": {"migration_barrier_eV": {"r²SCAN": 2.5, "PBEsol": 2.42, "RPBE": 2.33}}, "along [10-1-1]": {"migration_barrier_eV": {"r²SCAN": 3.44, "PBEsol": 3.56, "RPBE": 2.99}}, "segregation_energy_eV_negative_if_bound": {"r²SCAN": -0.66, "PBEsol": -0.34, "RPBE": -0.46}, "easiest_top_over_the_lowest_state_in_the_perfect_crystal_eV": {"r²SCAN": 1.85, "PBEsol": 2.09, "RPBE": 1.87}, "easiest_direction_less_the_perfect_crystal_eV": {"r²SCAN": 0.45, "PBEsol": 0.55, "RPBE": 0.62}, "agreement": "The methods agree on the sign. In r²SCAN, PBEsol and RPBE the migration barrier is higher along the boundary. They span 0.17 eV, or 27% of the largest.", "with_the_segregation_energy_counted": {"about": "That difference plus the segregation energy is the change in the activation energy of the flux that this defect carries, while it's dilute and in equilibrium with the perfect crystal. A strongly bound one soon fills its sites, and then gains less. Another defect may carry more.", "easiest_direction_less_the_perfect_crystal_eV": {"r²SCAN": -0.21, "PBEsol": 0.21, "RPBE": 0.16}, "agreement": "The methods disagree on the sign. In r²SCAN that flux has a lower activation energy along the boundary. In PBEsol and RPBE that flux has a higher activation energy along the boundary. They span 0.42 eV, or 200% of the largest."}, "log10_rates": {"about": "The common logarithm of (kT/h) exp(−E/kT), per second, with that migration barrier as E. The prefactor is assumed, and entropies and correlation are left out, so it may be off by a few powers of ten. It's for a defect that is already there.", "at_100_C": {"easiest direction": {"r²SCAN": -20.9, "PBEsol": -19.8, "RPBE": -18.6, "spread": 2.3}, "perfect crystal": {"r²SCAN": -14.8, "PBEsol": -12.5, "RPBE": -10.2, "spread": 4.6}}, "at_400_C": {"easiest direction": {"r²SCAN": -5.6, "PBEsol": -5.0, "RPBE": -4.3, "spread": 1.3}, "perfect crystal": {"r²SCAN": -2.2, "PBEsol": -0.9, "RPBE": 0.3, "spread": 2.5}}}}, "structures": {"of": "the Ta vacancy, at the boundary, relaxed in r²SCAN", "cell_A": [[5.873, 5.8473, 0.0], [-5.873, 5.8473, 0.0], [0.0, 0.0, 28.5803]], "boundary_at_z_A": 14.29, "symbols": "N N N N N N N N N N N N Ta Ta Ta Ta Ta Ta Ta Ta Ta Ta Ta Ta N N N N N N N N N N N N N N N N N N N N N N N N N N N N N N N N N N N N N N N N N N N N N N N N N N N N N N N N N N N N N N N N N N N N N N N N N N N N Ta Ta Ta Ta Ta Ta Ta Ta Ta Ta Ta Ta Ta Ta Ta Ta Ta Ta Ta Ta Ta Ta Ta Ta Ta Ta Ta Ta Ta Ta Ta Ta Ta Ta Ta Ta Ta Ta Ta Ta Ta Ta Ta Ta Ta Ta Ta Ta Ta Ta Ta Ta Ta Ta Ta Ta Ta Ta Ta Ta Ta Ta Ta Ta Ta Ta Ta Ta Ta Ta Ta Ta Ta Ta Ta", "lowest_form_A": [[-2.94, 6.3, 0.2], [-2.94, 9.8, 1.61], [-1.47, 10.99, 26.83], [0.0, 0.46, 0.2], [-0.0, 3.95, 1.61], [1.47, 5.14, 26.83], [-0.0, 6.3, 0.2], [-0.0, 9.8, 1.61], [1.47, 10.99, 26.83], [2.94, 6.3, 0.2], [2.94, 9.8, 1.61], [4.4, 10.99, 26.83], [-1.47, 10.4, 0.21], [-2.94, 7.7, 1.79], [-1.47, 7.28, 27.57], [1.47, 4.55, 0.21], [0.0, 1.85, 1.79], [1.47, 1.44, 27.57], [1.47, 10.4, 0.21], [-0.0, 7.7, 1.79], [1.47, 7.28, 27.57], [4.4, 10.4, 0.21], [2.94, 7.7, 1.79], [4.4, 7.28, 27.57], [-1.47, 6.34, 2.82], [-2.94, 8.54, 4.0], [-1.47, 10.77, 5.24], [-2.94, 7.14, 6.49], [-1.47, 9.36, 7.75], [-2.93, 11.56, 9.01], [-1.47, 7.96, 10.24], [-3.02, 10.13, 11.48], [-1.47, 6.63, 12.54], [-2.99, 11.26, 14.54], [-2.93, 7.77, 15.89], [-1.47, 11.24, 17.11], [-2.94, 9.01, 18.29], [-1.47, 6.78, 19.52], [-2.94, 10.42, 20.78], [-1.47, 8.2, 22.04], [-2.94, 5.98, 23.29], [-1.47, 9.6, 24.54], [-2.94, 7.39, 25.83], [1.47, 0.49, 2.82], [-0.0, 2.7, 4.01], [1.47, 4.92, 5.24], [-0.0, 1.29, 6.5], [1.46, 3.51, 7.75], [-0.0, 5.72, 9.0], [1.46, 2.1, 10.25], [-0.02, 4.32, 11.53], [1.45, 0.74, 12.54], [0.01, 5.36, 14.43], [-0.0, 1.9, 15.89], [1.46, 5.36, 17.11], [-0.0, 3.16, 18.28], [1.47, 0.94, 19.53], [-0.0, 4.57, 20.78], [1.47, 2.35, 22.04], [0.0, 0.13, 23.29], [1.47, 3.76, 24.54], [0.0, 1.54, 25.83], [1.47, 6.34, 2.82], [0.0, 8.54, 4.0], [1.47, 10.77, 5.24], [0.0, 7.14, 6.49], [1.47, 9.36, 7.75], [-0.0, 11.56, 9.01], [1.48, 7.94, 10.25], [0.09, 10.13, 11.48], [1.48, 6.58, 12.54], [0.05, 11.26, 14.54], [-0.0, 7.77, 15.89], [1.47, 11.21, 17.11], [-0.0, 9.01, 18.29], [1.47, 6.78, 19.53], [0.0, 10.42, 20.78], [1.47, 8.2, 22.04], [0.0, 5.98, 23.29], [1.47, 9.6, 24.54], [0.0, 7.39, 25.83], [4.4, 6.34, 2.82], [2.94, 8.54, 4.0], [4.4, 10.77, 5.24], [2.94, 7.13, 6.5], [4.4, 9.35, 7.75], [2.94, 11.57, 9.0], [4.4, 7.94, 10.26], [2.95, 10.17, 11.53], [4.4, 6.61, 12.54], [2.92, 11.2, 14.43], [2.94, 7.75, 15.89], [4.4, 11.24, 17.07], [2.94, 9.01, 18.28], [4.4, 6.79, 19.53], [2.94, 10.41, 20.78], [4.4, 8.2, 22.04], [2.94, 5.98, 23.29], [4.4, 9.6, 24.54], [2.94, 7.39, 25.83], [-1.47, 9.98, 3.15], [-2.94, 6.38, 4.38], [-1.47, 8.59, 5.66], [-2.94, 10.8, 6.91], [-1.47, 7.18, 8.16], [-2.94, 9.38, 9.43], [-1.47, 11.55, 10.74], [-2.97, 7.97, 11.94], [-1.47, 7.0, 14.52], [-2.98, 9.9, 16.07], [-1.47, 7.59, 17.42], [-2.94, 11.18, 18.67], [-1.47, 8.96, 19.94], [-2.94, 6.75, 21.19], [-1.47, 10.38, 22.45], [-2.94, 8.16, 23.71], [-1.47, 5.95, 24.95], [-2.94, 9.56, 26.25], [1.47, 4.14, 3.15], [0.0, 0.53, 4.38], [1.47, 2.74, 5.66], [-0.0, 4.96, 6.91], [1.46, 1.32, 8.17], [-0.01, 3.53, 9.43], [1.47, 5.74, 10.66], [-0.02, 2.16, 11.96], [1.64, 4.45, 13.29], [1.48, 1.36, 14.48], [0.01, 3.99, 16.05], [1.47, 1.72, 17.43], [-0.0, 5.33, 18.66], [1.47, 3.12, 19.94], [0.0, 0.9, 21.19], [1.47, 4.53, 22.45], [0.0, 2.32, 23.71], [1.47, 0.1, 24.95], [0.0, 3.71, 26.25], [1.47, 9.98, 3.15], [0.0, 6.38, 4.38], [1.47, 8.59, 5.66], [-0.0, 10.8, 6.91], [1.47, 7.17, 8.17], [0.01, 9.38, 9.43], [1.47, 11.59, 10.66], [0.04, 7.97, 11.94], [1.29, 10.29, 13.29], [1.46, 7.2, 14.48], [0.04, 9.9, 16.07], [1.47, 7.57, 17.43], [0.0, 11.18, 18.67], [1.47, 8.96, 19.94], [-0.0, 6.75, 21.19], [1.47, 10.38, 22.45], [0.0, 8.16, 23.71], [1.47, 5.95, 24.95], [0.0, 9.56, 26.25], [4.4, 9.98, 3.15], [2.94, 6.38, 4.38], [4.4, 8.59, 5.66], [2.94, 10.8, 6.91], [4.4, 7.16, 8.18], [2.94, 9.38, 9.43], [4.4, 11.61, 10.66], [2.96, 8.01, 11.96], [4.4, 10.25, 13.24], [4.4, 6.96, 14.49], [2.93, 9.84, 16.06], [4.4, 7.57, 17.43], [2.94, 11.18, 18.66], [4.4, 8.96, 19.94], [2.94, 6.75, 21.19], [4.4, 10.38, 22.45], [2.94, 8.16, 23.71], [4.4, 5.95, 24.95], [2.94, 9.56, 26.25]], "top_of_the_easiest_route_A": [[-2.94, 6.3, 0.2], [-2.94, 9.8, 1.61], [-1.47, 10.99, 26.83], [0.0, 0.46, 0.2], [0.0, 3.95, 1.61], [1.47, 5.14, 26.83], [0.0, 6.3, 0.2], [0.0, 9.8, 1.61], [1.47, 10.99, 26.83], [2.94, 6.3, 0.2], [2.94, 9.8, 1.61], [4.4, 10.99, 26.83], [-1.47, 10.4, 0.21], [-2.94, 7.7, 1.79], [-1.47, 7.28, 27.57], [1.47, 4.55, 0.21], [0.0, 1.85, 1.79], [1.47, 1.44, 27.57], [1.47, 10.4, 0.21], [0.0, 7.7, 1.79], [1.47, 7.28, 27.57], [4.4, 10.4, 0.21], [2.94, 7.7, 1.79], [4.4, 7.28, 27.57], [-1.47, 6.32, 2.81], [-2.94, 8.52, 3.99], [-1.47, 10.74, 5.22], [-2.93, 7.09, 6.47], [-1.47, 9.31, 7.71], [-2.93, 11.51, 8.98], [-1.46, 7.9, 10.22], [-3.02, 10.08, 11.46], [-1.48, 6.56, 12.52], [-3.03, 11.28, 14.55], [-2.93, 7.82, 15.89], [-1.49, 11.28, 17.18], [-2.95, 9.05, 18.32], [-1.47, 6.83, 19.54], [-2.94, 10.45, 20.8], [-1.47, 8.22, 22.05], [-2.94, 6.0, 23.3], [-1.47, 9.62, 24.55], [-2.94, 7.39, 25.84], [1.47, 0.47, 2.81], [0.0, 2.67, 3.99], [1.47, 4.89, 5.22], [0.0, 1.25, 6.48], [1.47, 3.46, 7.73], [0.01, 5.67, 8.97], [1.47, 2.03, 10.23], [0.0, 4.26, 11.53], [1.47, 0.64, 12.55], [-0.01, 5.34, 14.41], [-0.01, 2.02, 15.92], [1.45, 5.42, 17.12], [-0.01, 3.2, 18.32], [1.46, 0.98, 19.55], [-0.01, 4.6, 20.8], [1.46, 2.38, 22.06], [-0.0, 0.15, 23.3], [1.46, 3.77, 24.55], [-0.0, 1.55, 25.84], [1.47, 6.32, 2.81], [0.0, 8.52, 3.99], [1.47, 10.74, 5.22], [0.0, 7.09, 6.47], [1.48, 9.3, 7.71], [0.01, 11.51, 8.96], [1.48, 7.89, 10.22], [0.02, 10.04, 11.26], [1.49, 6.56, 12.52], [-0.04, 11.48, 14.84], [-0.01, 7.82, 15.87], [1.47, 11.27, 17.17], [-0.01, 9.06, 18.3], [1.46, 6.83, 19.54], [-0.01, 10.45, 20.8], [1.46, 8.22, 22.05], [-0.0, 6.0, 23.3], [1.46, 9.62, 24.55], [-0.0, 7.39, 25.84], [4.41, 6.32, 2.81], [2.94, 8.52, 3.99], [4.41, 10.73, 5.22], [2.94, 7.09, 6.48], [4.41, 9.3, 7.73], [2.95, 11.51, 8.97], [4.42, 7.87, 10.24], [3.03, 10.08, 11.44], [4.51, 6.44, 12.58], [2.99, 11.25, 14.51], [2.92, 7.82, 15.89], [4.4, 11.28, 17.11], [2.93, 9.05, 18.31], [4.39, 6.82, 19.56], [2.93, 10.45, 20.8], [4.4, 8.22, 22.06], [2.93, 6.0, 23.3], [4.4, 9.62, 24.55], [2.93, 7.39, 25.84], [-1.47, 9.97, 3.14], [-2.93, 6.35, 4.37], [-1.47, 8.55, 5.64], [-2.93, 10.76, 6.89], [-1.46, 7.12, 8.13], [-2.95, 9.32, 9.4], [-1.48, 11.49, 10.67], [-2.98, 7.91, 11.93], [-1.46, 7.02, 14.5], [-2.98, 9.94, 16.1], [-1.48, 7.64, 17.43], [-2.95, 11.22, 18.7], [-1.48, 9.0, 19.96], [-2.94, 6.78, 21.21], [-1.47, 10.4, 22.46], [-2.94, 8.18, 23.72], [-1.47, 5.96, 24.96], [-2.94, 9.56, 26.25], [1.47, 4.12, 3.14], [0.0, 0.5, 4.37], [1.47, 2.7, 5.64], [0.0, 4.91, 6.89], [1.47, 1.27, 8.14], [0.01, 3.48, 9.41], [1.47, 5.69, 10.64], [0.01, 2.1, 11.94], [1.62, 4.41, 13.26], [1.49, 1.4, 14.52], [-0.01, 4.06, 16.08], [1.46, 1.77, 17.45], [-0.01, 5.38, 18.69], [1.46, 3.15, 19.96], [-0.01, 0.93, 21.22], [1.46, 4.56, 22.46], [-0.0, 2.34, 23.73], [1.47, 0.12, 24.96], [-0.0, 3.72, 26.25], [1.47, 9.97, 3.14], [0.0, 6.35, 4.37], [1.47, 8.55, 5.64], [0.0, 10.76, 6.88], [1.48, 7.12, 8.14], [0.0, 9.31, 9.35], [1.51, 11.5, 10.61], [0.01, 7.9, 11.92], [0.34, 10.73, 13.11], [1.44, 7.06, 14.5], [0.0, 9.96, 16.17], [1.46, 7.63, 17.44], [-0.01, 11.23, 18.72], [1.46, 9.0, 19.96], [-0.01, 6.78, 21.21], [1.46, 10.4, 22.46], [-0.0, 8.18, 23.72], [1.46, 5.96, 24.96], [-0.0, 9.56, 26.25], [4.41, 9.97, 3.14], [2.94, 6.35, 4.37], [4.41, 8.55, 5.64], [2.94, 10.76, 6.88], [4.41, 7.11, 8.15], [2.96, 9.32, 9.4], [4.42, 11.54, 10.63], [3.0, 7.9, 11.93], [4.28, 10.24, 13.25], [4.37, 7.18, 14.5], [2.95, 9.93, 16.08], [4.39, 7.62, 17.45], [2.93, 11.22, 18.69], [4.4, 9.0, 19.96], [2.93, 6.78, 21.21], [4.4, 10.4, 22.46], [2.93, 8.18, 23.72], [4.4, 5.96, 24.96], [2.94, 9.56, 26.25]]}, "notes_on_the_results": {"doubts": ["For the Ta vacancy, at the boundary: it probably lies lower just beyond the searched zone, so it may not stay at the boundary."]}, "run_times": ["search for forms and paths on the learned potential PET-MAD (175 atoms): 1,009 s on 16 vCPUs (AMD EPYC).", "force constants on the learned potential PET-MAD, from which DFT's optimiser starts, 10 runs (175 atoms): 54 to 137 s each on 8 vCPUs (AMD EPYC, Intel Xeon).", "r²SCAN relaxations of forms, paths and saddles in the DFT code, 12 runs (175 atoms): 20 to 284 s each on one H100.", "search for forms and paths on the learned potential PET-MAD, 11 runs (127 to 175 atoms): 2 to 1,981 s each on 8 vCPUs (AMD EPYC, Intel Xeon).", "r²SCAN single point, with a search for lower electronic states, in the DFT code, 17 runs (127 to 175 atoms): 50 to 179 s each on one H100.", "PBEsol stresses of the perfect crystal, for its lattice, in the DFT code (2 atoms): 7 s on 16 vCPUs (AMD EPYC).", "PBEsol single point, with a search for lower electronic states, in the DFT code, 5 runs (127 to 175 atoms): 27 to 46 s each on one H100.", "RPBE stresses of the perfect crystal, for its lattice, in the DFT code (2 atoms): 10 s on 16 vCPUs (AMD EPYC).", "RPBE single point, with a search for lower electronic states, in the DFT code, 5 runs (127 to 175 atoms): 28 to 48 s each on one H100.", "r²SCAN single point, with a search for lower electronic states, in the DFT code, 2 runs (128 to 176 atoms): 491 to 1,677 s each on 16 vCPUs (AMD EPYC, Intel Xeon 6975P-C).", "PBEsol single point, with a search for lower electronic states, in the DFT code, 2 runs (128 to 176 atoms): 308 to 1,180 s each on 16 vCPUs (AMD EPYC, Intel Xeon 6975P-C).", "RPBE single point, with a search for lower electronic states, in the DFT code, 2 runs (128 to 176 atoms): 261 to 1,127 s each on 16 vCPUs (AMD EPYC, Intel Xeon 6975P-C).", "r²SCAN relaxations of forms, paths and saddles in the DFT code, 3 runs (127 atoms): 670 to 1,045 s each on 8 vCPUs (AMD EPYC 9755)."]}